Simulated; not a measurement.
{"material": "Pnma YScO₃(001) on Cmc2₁ Sr₂Nb₂O₇(010)", "family": "junctions of semiconductors and insulators", "design": {"substrate": "Sr2Nb2O7", "film": "YScO3", "fit": 1}, "method": "One abrupt interface between two stoichiometric slabs in vacuum, at 0 K, with the film strained to the substrate. Indices are on the axes of each space group's standard setting. Each crystal was relaxed beforehand in r²SCAN+rVV10 in VASP. The learned potential PET-MAD ranked its faces and endings, and with D3 chose the arrangement, and but for magnetic metals and some other magnets set the film's thinning and inner displacements and each slab's far face, which DFT holds as they are. r²SCAN+rVV10 in our DFT code (PAW, 480 eV, dipole correction) relaxed up to 6 Å on each side of the interface, and the same atoms of each slab alone, for up to three pairs of endings. The values are those of the pair with the highest work of separation less the cost of its two cuts, which is the potential's less what the bare slabs gain in DFT. Band edges are those of the unstrained bulk crystals in HSE06, plus any spin–orbit shift from r²SCAN in VASP, lined up by the atoms' potentials in each slab's middle, and followed to the interface along any field there.", "check_against_measurements": {"summary": "The valence offsets were compared with published measurements on 103 pairs, whatever face was measured, and the conduction offsets on 40, many of them derived from measured gaps. They were 0.91 and 0.93 eV off (root mean square). Half of the valence offsets were within 0.38 eV, but 19 missed by over 1 eV, and the worst by 3.9 eV. Sorted afterwards, those with a face that is said to be made neutral by a partly filled plane, or with a warning of a field, did no better than predicting no change, and those with a gap of over 6 eV were about 1.2 eV off. The work and the dipole are unchecked. About a fifth of the library was added after this comparison: most of its magnets, ordered alloys and semimetals, every crystal of over 24 atoms, and those with Pr, Nd or a noble gas.", "properties": {"valence offset": {"bar": "missed, with a mean error in a change of 0.92 eV, against a bar of 0.35 and 1.76 for predicting no change", "least_change_taken_as_resolved": "0.95 eV"}, "conduction offset": {"bar": "missed, with a mean error in a change of 0.70 eV, against a bar of 0.35 and 1.42 for predicting no change", "least_change_taken_as_resolved": "0.95 eV"}}}, "known_limit": "Our DFT code often warns that a k-mesh, which is shifted off Γ, lacks the crystal's symmetry. For 107 bulk crystals with that warning, the HSE06 gaps were within 0.1 eV of VASP's. Its effect on the slabs is untested.", "warnings": ["Nothing tests how far the two crystals would react in time, or whether this interface could be grown. Other faces, endings or oxygen contents can give very different values."], "substrate": {"formula": "Sr2Nb2O7", "space_group": "Cmc2_1", "lattice_lengths_A": [3.961, 26.652, 5.713], "face": "(010)", "cells_in_the_ending": 1, "outer_planes_before_relaxing": "SrO, O at 0.4 Å, Nb at 1.4 Å, O at 1.7 Å", "on_the_relaxed_bare_face": "each element's outermost atom lies at a depth of 0.0 Å for O, 0.7 Å for Sr and 1.3 Å for Nb", "hse06_gap_eV": 4.05, "r2scan_rvv10_gap_without_spin_orbit_coupling_eV": 3.18, "spin_orbit_coupling_included": true, "bare_ionisation_energy_eV": 7.7, "bare_electron_affinity_eV": 3.65}, "film": {"formula": "YScO3", "space_group": "Pnma", "lattice_lengths_A": [5.715, 7.888, 5.417], "face": "(001)", "cells_in_the_ending": 1, "outer_planes_before_relaxing": "O₂, O at 0.3 Å, Y₂Sc₂ at 1.0 Å, O at 1.7 Å", "on_the_relaxed_bare_face": "each element's outermost atom lies at a depth of 0.0 Å for O, 0.7 Å for Y and 0.8 Å for Sc", "note": "The lattice lengths are the unstrained crystal's, and the bare levels the strained film's.", "hse06_gap_eV": 6.3, "r2scan_rvv10_gap_without_spin_orbit_coupling_eV": 5.03, "spin_orbit_coupling_included": true, "bare_ionisation_energy_eV": 6.73, "bare_electron_affinity_eV": 0.42}, "fit": "1 cell of YScO₃(001) on 2 of Sr₂Nb₂O₇(010), with [100] along [001], in 45.3 Å² and 158 atoms; the film is strained by +0.4% and +0.0% in the plane and −0.1% along its normal", "values": {"valence_offset_eV": 1.92, "conduction_offset_eV": 4.18, "work_of_separation_J_per_m2": 1.36, "shortest_distance_across_A": 2.36, "interface_dipole_eV": 0.95, "alignment": "staggered (type II), with the lower conduction edge in Sr₂Nb₂O₇ and the higher valence edge in YScO₃"}, "standard_errors": {}, "definitions": {"valence_offset_eV": "The film's valence edge less the substrate's.", "conduction_offset_eV": "The film's conduction edge less the substrate's.", "work_of_separation_J_per_m2": "The energy to part the interface into two relaxed slabs, with the film still strained.", "shortest_distance_across_A": "The shortest distance between an atom of the substrate and one of the film.", "interface_dipole_eV": "How far joining raises the film's levels against the substrate's, from where a common vacuum level puts them."}, "search": ["the learned potential PET-MAD, with D3's dispersion, relaxed 32 placings, and has a work of separation of 1.48 J/m² for this one", "Sr₂Nb₂O₇ ends, before relaxing and in one cell of its face, in SrO, O at 0.4 Å, Nb at 1.4 Å, O at 1.7 Å", "YScO₃ ends, before relaxing and in one cell of its face, in O₂, O at 0.3 Å, Y₂Sc₂ at 1.0 Å, O at 1.7 Å"], "other_endings": [], "bonding": "shortest distance across 2.36 Å (Y–O, the film's atom first); contacts within 1.17 times their covalent radii and 0.7 Å of both atoms' shortest: Y–O 4.4 per nm² at 2.36–2.43 Å, O–Sr 4.4 per nm² at 2.37 Å", "structure": {"cell_A": [[0.0, 5.713, 0.0], [-7.922, 0.0, 0.0], [0.0, 0.0, 57.6]], "symbols": "O Sr O Nb O O O Nb Sr O O O O Sr Nb O O O Nb O Sr O O Sr O Nb O O O Nb Sr O O O O Sr Nb O O O Nb O Sr O O Sr O Nb O O O Nb Sr O O O O Sr Nb O O O Nb O Sr O O Sr O Nb O O O Nb Sr O O O O Sr Nb O O O Nb O Sr O O O O Y Sc Sc Y O O O O O O Y Sc Sc Y O O O O O O Y Sc Sc Y O O O O O O Y Sc Sc Y O O O O O O Y Sc Sc Y O O O O O O Y Sc Sc Y O O O O O O Y Sc Sc Y O O O", "substrate_atoms": 88, "positions_from_the_learned_potential_A": [[-3.96, 1.04, 6.71], [-1.98, 2.41, 7.39], [-3.96, 3.89, 7.08], [-3.96, 5.46, 7.98], [-1.98, 5.67, 8.36], [-3.96, 1.75, 9.39], [-3.96, 4.61, 9.93], [-3.95, 2.88, 10.84], [-1.98, 0.02, 10.99], [-1.98, 2.99, 11.08], [-3.96, 1.42, 12.18], [-3.96, 4.28, 12.6], [-1.98, 0.14, 13.69], [-1.98, 2.87, 13.77], [-3.96, 0.01, 13.94], [-3.96, 1.74, 14.86], [-3.96, 4.56, 15.37], [-1.98, 2.88, 16.42], [-3.96, 2.69, 16.72], [-3.96, 1.18, 17.73], [-1.98, 5.35, 17.89], [-0.0, 3.9, 18.13], [-1.98, 1.04, 19.97], [-3.96, 2.5, 20.22], [-1.98, 4.04, 20.38], [-1.98, 5.55, 21.39], [-3.96, 0.03, 21.69], [-1.98, 1.7, 22.74], [-1.98, 4.6, 23.24], [-1.98, 2.86, 24.16], [-0.0, 0.02, 24.34], [-3.96, 3.0, 24.41], [-1.98, 1.42, 25.51], [-1.98, 4.28, 25.92], [-7.92, 0.14, 27.04], [-3.97, 2.88, 27.07], [-1.98, 0.02, 27.24], [-1.98, 1.78, 28.14], [-1.98, 4.62, 28.72], [-7.91, 2.84, 29.74], [-1.97, 2.63, 30.05], [-1.98, 1.07, 30.91], [-3.92, 5.33, 30.65], [-1.98, 3.85, 31.45], [-7.92, 1.04, 6.71], [-5.94, 2.41, 7.39], [-7.92, 3.89, 7.08], [-7.92, 5.46, 7.98], [-5.94, 5.67, 8.36], [-7.92, 1.75, 9.39], [-7.92, 4.61, 9.93], [-7.91, 2.88, 10.84], [-5.94, 0.02, 10.99], [-5.94, 2.99, 11.08], [-7.92, 1.42, 12.18], [-7.92, 4.28, 12.6], [-5.94, 0.14, 13.69], [-5.94, 2.87, 13.77], [-7.92, 0.01, 13.94], [-7.92, 1.74, 14.86], [-7.92, 4.56, 15.37], [-5.94, 2.88, 16.42], [-7.92, 2.69, 16.72], [-7.92, 1.18, 17.73], [-5.94, 5.35, 17.89], [-3.96, 3.9, 18.13], [-5.94, 1.04, 19.97], [-7.92, 2.5, 20.22], [-5.94, 4.04, 20.38], [-5.94, 5.55, 21.39], [-7.92, 0.03, 21.69], [-5.94, 1.7, 22.74], [-5.94, 4.6, 23.24], [-5.94, 2.86, 24.16], [-3.96, 0.02, 24.34], [-7.92, 3.0, 24.41], [-5.94, 1.42, 25.51], [-5.94, 4.28, 25.92], [-3.96, 0.14, 27.04], [-7.91, 2.88, 27.07], [-5.94, 0.02, 27.25], [-5.94, 1.77, 28.17], [-5.94, 4.61, 28.72], [-3.97, 2.85, 29.73], [-5.93, 2.64, 30.08], [-5.94, 1.06, 30.91], [-0.03, 5.33, 30.65], [-5.94, 3.89, 31.49], [-4.14, 3.86, 50.89], [-7.73, 3.86, 50.89], [-1.97, 2.1, 50.63], [-5.93, 4.84, 50.16], [-0.03, 2.0, 50.11], [-3.91, 1.99, 50.12], [-1.97, 4.37, 50.11], [-5.93, 1.41, 49.85], [-3.4, 0.12, 49.04], [-0.54, 0.13, 49.04], [-3.52, 2.86, 48.36], [-0.44, 2.87, 48.36], [-5.93, 4.3, 48.09], [-1.98, 1.42, 47.58], [-0.01, 4.68, 47.41], [-3.93, 4.67, 47.41], [-5.93, 2.15, 47.3], [-1.97, 4.97, 46.71], [-4.53, 0.67, 46.37], [-7.34, 0.67, 46.37], [-4.49, 3.52, 45.75], [-7.37, 3.53, 45.75], [-1.97, 2.1, 45.42], [-5.93, 4.99, 44.82], [-7.91, 1.78, 44.72], [-3.95, 1.78, 44.72], [-1.98, 4.28, 44.61], [-5.93, 1.44, 44.02], [-3.42, 0.03, 43.69], [-0.53, 0.02, 43.69], [-3.42, 2.88, 43.04], [-0.53, 2.88, 43.04], [-5.94, 4.3, 42.71], [-1.98, 1.42, 42.12], [-7.92, 4.63, 42.01], [-3.95, 4.63, 42.01], [-5.93, 2.13, 41.91], [-1.97, 4.96, 41.31], [-4.49, 0.67, 40.98], [-7.38, 0.67, 40.98], [-4.49, 3.52, 40.33], [-7.37, 3.53, 40.33], [-1.97, 2.1, 40.0], [-5.93, 4.99, 39.41], [-7.91, 1.78, 39.3], [-3.95, 1.78, 39.31], [-1.98, 4.28, 39.2], [-5.93, 1.44, 38.6], [-3.42, 0.03, 38.28], [-0.53, 0.02, 38.28], [-3.38, 2.94, 37.68], [-0.57, 2.94, 37.68], [-5.94, 4.31, 37.26], [-1.98, 1.4, 36.73], [-0.0, 4.62, 36.6], [-3.95, 4.62, 36.59], [-5.94, 2.14, 36.42], [-1.98, 4.93, 35.89], [-4.17, 0.84, 35.84], [-7.7, 0.84, 35.84], [-4.48, 3.5, 34.88], [-7.38, 3.5, 34.89], [-1.97, 2.14, 34.3], [-5.94, 4.74, 33.64], [-7.91, 1.57, 34.04], [-3.96, 1.57, 34.04], [-1.98, 4.38, 33.78], [-5.94, 1.29, 33.82], [-3.76, 5.5, 33.05], [-0.2, 5.5, 33.05]], "relaxed_positions_A": [[-3.96, 1.04, 6.71], [-1.98, 2.41, 7.39], [-3.96, 3.89, 7.08], [-3.96, 5.46, 7.98], [-1.98, 5.67, 8.36], [-3.96, 1.75, 9.39], [-3.96, 4.61, 9.93], [-3.95, 2.88, 10.84], [-1.98, 0.02, 10.99], [-1.98, 2.99, 11.08], [-3.96, 1.42, 12.18], [-3.96, 4.28, 12.6], [-1.98, 0.14, 13.69], [-1.98, 2.87, 13.77], [-3.96, 0.01, 13.94], [-3.96, 1.74, 14.86], [-3.96, 4.56, 15.37], [-1.98, 2.88, 16.42], [-3.96, 2.69, 16.72], [-3.96, 1.18, 17.73], [-1.98, 5.35, 17.89], [0.0, 3.9, 18.13], [-1.98, 1.04, 19.97], [-3.96, 2.5, 20.22], [-1.98, 4.04, 20.38], [-1.98, 5.55, 21.39], [-3.96, 0.03, 21.69], [-1.98, 1.7, 22.74], [-1.98, 4.6, 23.24], [-1.98, 2.86, 24.16], [0.0, 0.02, 24.34], [-3.96, 3.0, 24.41], [-1.98, 1.42, 25.51], [-1.98, 4.28, 25.92], [-7.92, 0.14, 27.03], [-3.97, 2.89, 27.1], [-1.98, 0.03, 27.26], [-1.98, 1.76, 28.15], [-1.98, 4.6, 28.72], [-7.91, 2.87, 29.73], [-1.98, 2.66, 30.07], [-1.98, 1.08, 30.89], [-3.93, 5.34, 30.74], [-1.98, 3.83, 31.49], [-7.92, 1.04, 6.71], [-5.94, 2.41, 7.39], [-7.92, 3.89, 7.08], [-7.92, 5.46, 7.98], [-5.94, 5.67, 8.36], [-7.92, 1.75, 9.39], [-7.92, 4.61, 9.93], [-7.91, 2.88, 10.84], [-5.94, 0.02, 10.99], [-5.94, 2.99, 11.08], [-7.92, 1.42, 12.18], [-7.92, 4.28, 12.6], [-5.94, 0.14, 13.69], [-5.94, 2.87, 13.77], [-7.92, 0.01, 13.94], [-7.92, 1.74, 14.86], [-7.92, 4.56, 15.37], [-5.94, 2.88, 16.42], [-7.92, 2.69, 16.72], [-7.92, 1.18, 17.73], [-5.94, 5.35, 17.89], [-3.96, 3.9, 18.13], [-5.94, 1.04, 19.97], [-7.92, 2.5, 20.22], [-5.94, 4.04, 20.38], [-5.94, 5.55, 21.39], [-7.92, 0.03, 21.69], [-5.94, 1.7, 22.74], [-5.94, 4.6, 23.24], [-5.94, 2.86, 24.16], [-3.96, 0.02, 24.34], [-7.92, 3.0, 24.41], [-5.94, 1.42, 25.51], [-5.94, 4.28, 25.92], [-3.96, 0.14, 27.03], [-7.91, 2.89, 27.1], [-5.94, 0.03, 27.27], [-5.94, 1.76, 28.17], [-5.94, 4.6, 28.71], [-3.97, 2.87, 29.73], [-5.94, 2.67, 30.1], [-5.94, 1.07, 30.89], [-0.03, 5.34, 30.74], [-5.94, 3.88, 31.53], [-4.14, 3.84, 50.96], [-7.73, 3.84, 50.96], [-1.97, 2.08, 50.7], [-5.93, 4.82, 50.23], [-0.04, 1.97, 50.18], [-3.91, 1.97, 50.18], [-1.97, 4.35, 50.17], [-5.94, 1.38, 49.91], [-3.41, 0.1, 49.11], [-0.54, 0.11, 49.11], [-3.52, 2.84, 48.42], [-0.44, 2.85, 48.43], [-5.94, 4.28, 48.15], [-1.98, 1.4, 47.64], [-0.01, 4.65, 47.47], [-3.94, 4.65, 47.48], [-5.93, 2.13, 47.37], [-1.98, 4.95, 46.78], [-4.53, 0.64, 46.44], [-7.34, 0.65, 46.44], [-4.49, 3.5, 45.81], [-7.38, 3.5, 45.81], [-1.98, 2.08, 45.48], [-5.93, 4.97, 44.89], [-7.92, 1.75, 44.78], [-3.96, 1.75, 44.78], [-1.98, 4.25, 44.68], [-5.94, 1.42, 44.08], [-3.43, 0.0, 43.76], [-0.54, 0.0, 43.76], [-3.43, 2.86, 43.1], [-0.54, 2.86, 43.1], [-5.94, 4.28, 42.78], [-1.98, 1.4, 42.18], [-7.92, 4.61, 42.08], [-3.96, 4.61, 42.08], [-5.93, 2.11, 41.97], [-1.98, 4.93, 41.38], [-4.49, 0.65, 41.05], [-7.38, 0.65, 41.05], [-4.49, 3.5, 40.4], [-7.38, 3.5, 40.4], [-1.98, 2.08, 40.07], [-5.93, 4.97, 39.47], [-7.92, 1.75, 39.37], [-3.96, 1.75, 39.37], [-1.98, 4.25, 39.26], [-5.94, 1.42, 38.67], [-3.43, 0.0, 38.34], [-0.54, 0.0, 38.34], [-3.39, 2.9, 37.72], [-0.56, 2.9, 37.72], [-5.94, 4.29, 37.32], [-1.98, 1.37, 36.8], [-0.0, 4.59, 36.67], [-3.96, 4.59, 36.66], [-5.94, 2.12, 36.52], [-1.98, 4.92, 35.96], [-4.21, 0.81, 35.88], [-7.66, 0.81, 35.88], [-4.48, 3.48, 34.93], [-7.4, 3.48, 34.93], [-1.98, 2.12, 34.35], [-5.94, 4.75, 33.72], [-7.9, 1.57, 34.11], [-3.98, 1.57, 34.1], [-1.98, 4.36, 33.86], [-5.94, 1.3, 33.8], [-3.76, 5.49, 33.1], [-0.2, 5.49, 33.1]], "largest_force_eV_per_A": 0.012}, "run_times": ["structure search with the learned potential PET-MAD and D3 (158 atoms): 304 s on 16 vCPUs (AMD EPYC).", "r²SCAN+rVV10 potentials and edges of a bulk crystal in our DFT code, 2 runs (20 to 22 atoms): 8 to 13 s each on 16 vCPUs (AMD EPYC).", "HSE06 band edges of a bulk crystal in our DFT code, 2 runs (20 to 22 atoms): 14 to 18 s each on 60 vCPUs (AMD EPYC).", "r²SCAN+rVV10 relaxation of a slab in our DFT code, 3 runs (70 to 158 atoms): 59 to 1,098 s each on 16 vCPUs (AMD EPYC, Intel Xeon).", "r²SCAN+rVV10 single point of a slab in our DFT code, 3 runs (70 to 158 atoms): 47 to 447 s each on 16 vCPUs (Intel Xeon)."]}